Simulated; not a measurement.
{"material": "P4₁2₁2 Ti₅Si₄(001) on I4/mmm Ba₃In₂O₆(001)", "family": "metals on semiconductors and insulators", "design": {"substrate": "Ba3In2O6", "film": "Ti5Si4", "fit": 1}, "method": "One abrupt interface between two stoichiometric slabs in vacuum, at 0 K, with the film strained to the substrate. Indices are on the axes of each space group's standard setting. Each crystal was relaxed beforehand in r²SCAN+rVV10 in VASP. The learned potential PET-MAD ranked its faces and endings, and with D3 chose the arrangement, and but for magnetic metals and some other magnets set the film's thinning and inner displacements and each slab's far face, which DFT holds as they are. r²SCAN+rVV10 in our DFT code (PAW, 480 eV, dipole correction) relaxed up to 6 Å on each side of the interface, and the same atoms of each slab alone, for up to three pairs of endings. The values are those of the pair with the highest work of separation less the cost of its two cuts, which is the potential's less what the bare slabs gain in DFT. Band edges are those of the unstrained bulk crystals in HSE06, plus any spin–orbit shift from r²SCAN in VASP, lined up by the atoms' potentials in each slab's middle, and followed to the interface along any field there.", "check_against_measurements": {"summary": "The barriers were compared with published measurements on 249 pairs, whatever face was measured and with a pair's two barriers related by its measured gap, and were 0.45 eV off for electrons and 0.53 for holes (root mean square), with the largest misses on wide gaps. Their differences between two substrates under one metal beat predicting none, though for electrons only narrowly without the gaps of over 5 eV, but those between two metals on one substrate didn't: they were 0.44 eV off against 0.38, though 70% of those measured at 0.2 eV or more had the right sign. The works were compared with those of 62 pairs, mostly from liquid drops on ceramics or glass and then raised by 28% (the median by which the solid metals' calculated surface energies exceed their liquids' measured surface tensions), and were 0.76 J/m² too high on average, most of all on nitrides, SiC and diamond, and their differences were worse than predicting none (1.04 against 0.54 J/m²). The dipole is unchecked. Where two metals' barriers were calculated to differ by 0.65 eV or more, the measured difference was typically a third of that, so a ranking of metals is the calculation's, and may not hold in real contacts. The 25 electron barriers that were calculated at 0.6 eV or less, with 1.5 eV or more for holes, were 0.5 eV too low on average. About a fifth of the library was added after this comparison: most of its magnets, ordered alloys and semimetals, every crystal of over 24 atoms, and those with Pr, Nd or a noble gas. Eleven electron barriers with those metals, seven of them Cr's, were then 0.77 eV off, or 0.43 without Cr on BN, which was 2.2 eV too low. Three more were stopped unfinished.", "properties": {"electron barrier": {"bar": "missed, with an error in a change of substrate of 0.63 eV, against a bar of 0.40 and 1.31 for predicting no change", "least_change_taken_as_resolved": "0.65 eV"}, "hole barrier": {"bar": "missed, with an error in a change of substrate of 0.80 eV, against a bar of 0.40 and 1.71 for predicting no change", "least_change_taken_as_resolved": "0.8 eV"}}, "failed": {"a barrier's change between two metals on one substrate": "an error of 0.44 eV, against a bar of 0.40 and 0.38 for predicting no change", "work of separation": "an error in a change of 1.04 J/m², against a bar of 0.45 and 0.54 for predicting no change"}}, "known_limit": "Against measurements of liquid metals on crystals with a gap, this method's works of separation did worse than predicting no change. They are those of ideal, clean faces, and can be many times the measured ones, above all on diamond, SiC and nitrides. Our DFT code often warns that a k-mesh, which is shifted off Γ, lacks the crystal's symmetry. For 107 bulk crystals with that warning, the HSE06 gaps were within 0.1 eV of VASP's. Its effect on the slabs is untested.", "warnings": ["Only those faces of Ti₅Si₄ that have small cells were tried, so it may have one of lower energy.", "Nothing tests how far the two crystals would react in time, or whether this interface could be grown. Other faces, endings or oxygen contents can give very different values."], "caution": "Some of these results are doubtful; see the notes after them.", "substrate": {"formula": "Ba3In2O6", "space_group": "I4/mmm", "lattice_lengths_A": [4.193, 4.193, 21.545], "face": "(001)", "cells_in_the_ending": 1, "outer_planes_before_relaxing": "O, Ba at 0.3 Å, In at 2.1 Å, O₂ at 2.5 Å", "on_the_relaxed_bare_face": "each element's outermost atom lies at a depth of 0.0 Å for O, 0.3 Å for Ba and 2.1 Å for In", "hse06_gap_eV": 2.12, "r2scan_rvv10_gap_without_spin_orbit_coupling_eV": 1.33, "spin_orbit_coupling_included": true, "bare_ionisation_energy_eV": 5.05, "bare_electron_affinity_eV": 2.94}, "film": {"formula": "Ti5Si4", "space_group": "P4_12_12", "lattice_lengths_A": [6.679, 6.679, 12.144], "face": "(001)", "cells_in_the_ending": 1, "outer_planes_before_relaxing": "Ti, Ti at 0.4 Å, Si₂ at 0.9 Å, Ti₂ at 1.5 Å", "on_the_relaxed_bare_face": "each element's outermost atom lies at a depth of 0.0 Å for Ti and 0.4 Å for Si", "note": "The lattice lengths are the unstrained crystal's, and the bare levels the strained film's.", "bare_work_function_eV": 3.58}, "fit": "2 cells of Ti₅Si₄(001) on 5 of Ba₃In₂O₆(001), with [1-10] along [2-10], in 87.9 Å² and 237 atoms; the film is strained by −0.7% and −0.7% in the plane and +0.5% along its normal", "values": {"electron_barrier_eV": -0.4, "hole_barrier_eV": 2.52, "work_of_separation_J_per_m2": 2.04, "shortest_distance_across_A": 1.83, "interface_dipole_eV": 1.05}, "standard_errors": {"electron_barrier_eV": 0.4, "hole_barrier_eV": 0.4, "interface_dipole_eV": 0.4}, "definitions": {"electron_barrier_eV": "The substrate's conduction edge less the Fermi level.", "hole_barrier_eV": "The Fermi level less the substrate's valence edge.", "work_of_separation_J_per_m2": "The energy to part the interface into two relaxed slabs, with the film still strained.", "shortest_distance_across_A": "The shortest distance between an atom of the substrate and one of the film.", "interface_dipole_eV": "How far joining raises the film's levels against the substrate's, from where a common vacuum level puts them.", "standard_errors": "Rough allowances for tied endings, a field in a slab, charge in r²SCAN's bands or a semimetal's gap on the k-mesh. They aren't statistical, and leave out the method's own error."}, "search": ["the learned potential PET-MAD, with D3's dispersion, relaxed 48 placings of 3 pairs of endings, and has a work of separation of 2.24 J/m² for this one", "Ba₃In₂O₆ ends, before relaxing and in one cell of its face, in O, Ba at 0.3 Å, In at 2.1 Å, O₂ at 2.5 Å", "Ti₅Si₄ ends, before relaxing and in one cell of its face, in Ti, Ti at 0.4 Å, Si₂ at 0.9 Å, Ti₂ at 1.5 Å", "Ti₅Si₄ is chiral, and the search may have laid it in either hand"], "other_endings": ["in the same DFT with Ti₅Si₄ ending in Si, Ti at 0.4 Å, Ti at 0.8 Å, Ti at 1.2 Å (the cut goes through a plane of Si₂, and leaves it partly filled, with Si), which ranks 0.28 J/m² behind: electron barrier −0.35 eV, hole barrier 2.47 eV, dipole +1.44 eV and work of separation 1.91 J/m², with a bare work function of 4.02 eV for Ti₅Si₄ and Si–O nearest across (its joined cell's furthest atom, of Si, moved 2.13 Å; less sure, for charge in r²SCAN's own bands, a negative barrier, a rearranged joined cell and the start of a reaction or of mixing)", "in the same DFT with Ti₅Si₄ ending in Ti, Si₂ at 0.5 Å, Ti₂ at 1.1 Å, Si₂ at 1.8 Å, which ranks 0.61 J/m² behind: electron barrier −0.25 eV, hole barrier 2.37 eV, dipole +1.73 eV and work of separation 1.43 J/m², with a bare work function of 4.42 eV for Ti₅Si₄ and Si–O nearest across (its joined cell's furthest atom, of Ti, moved 0.88 Å; less sure, for charge in r²SCAN's own bands and a negative barrier)"], "bonding": "shortest distance across 1.83 Å (Ti–O, the film's atom first); contacts within 1.17 times their covalent radii and 0.7 Å of both atoms' shortest: Ti–O 4.6 per nm² at 1.83–1.85 Å, Si–Ba 6.8 per nm² at 3.27–3.78 Å, Ti–Ba 2.3 per nm² at 3.73–4.07 Å", "structure": {"cell_A": [[4.193, 8.385, 0.0], [-8.385, 4.193, 0.0], [0.0, 0.0, 57.6]], "symbols": "O Ba In O O Ba O O In Ba O O Ba In O O Ba O O In Ba O O Ba In O O Ba O O In Ba O O Ba In O O Ba O O In Ba O O Ba In O O Ba O O In Ba O O Ba In O O Ba O O In Ba O O Ba In O O Ba O O In Ba O O Ba In O O Ba O O In Ba O O Ba In O O Ba O O In Ba O O Ba In O O Ba O O In Ba O O Ba In O O Ba O O In Ba O O Ba In O O Ba O O In Ba O O Ba In O O Ba O O In Ba O O Ba In O O Ba O O In Ba O O Ba In O O Ba O O In Ba O Ti Si Si Ti Ti Si Si Ti Ti Ti Si Si Ti Ti Si Si Ti Ti Ti Si Si Ti Ti Si Si Ti Ti Ti Si Si Ti Ti Si Si Ti Ti Ti Si Si Ti Ti Si Si Ti Ti Ti Si Si Ti Ti Si Si Ti Ti Ti Si Si Ti Ti Si Si Ti Ti Ti Si Si Ti Ti Si Si Ti Ti", "substrate_atoms": 165, "positions_from_the_learned_potential_A": [[-2.1, 6.29, 7.14], [-4.19, 4.19, 7.46], [-2.1, 6.29, 9.2], [-2.1, 4.19, 9.6], [-4.19, 6.29, 9.6], [-4.19, 4.19, 11.41], [-2.1, 4.19, 13.22], [-4.19, 6.29, 13.22], [-2.1, 6.29, 13.62], [-4.19, 4.19, 15.36], [-2.1, 6.29, 15.7], [-4.19, 4.19, 17.91], [-2.1, 6.29, 18.25], [-0.0, 8.39, 19.99], [-4.19, 6.29, 20.39], [-2.1, 4.19, 20.39], [-2.1, 6.29, 22.19], [-4.19, 6.29, 24.0], [-2.1, 4.19, 24.0], [-4.19, 4.19, 24.39], [-2.1, 6.29, 26.14], [-0.0, 8.39, 26.47], [-2.1, 6.29, 28.68], [-4.19, 4.19, 29.02], [-2.1, 6.29, 30.76], [-2.1, 4.19, 31.16], [-4.19, 6.29, 31.16], [-4.19, 4.2, 32.89], [-2.12, 4.22, 34.69], [-4.29, 6.28, 34.9], [-2.17, 6.31, 34.96], [0.19, 8.25, 36.62], [-2.12, 6.34, 37.11], [-2.1, 10.49, 7.14], [-4.19, 8.38, 7.46], [-2.1, 10.48, 9.2], [-2.1, 8.39, 9.6], [-4.19, 10.48, 9.6], [-4.19, 8.38, 11.41], [-2.1, 8.39, 13.22], [-4.19, 10.48, 13.22], [-2.1, 10.48, 13.62], [-4.19, 8.39, 15.36], [-2.1, 10.48, 15.7], [-4.19, 8.39, 17.91], [-2.1, 10.48, 18.25], [-4.19, 4.19, 19.99], [-4.19, 10.48, 20.39], [-2.1, 8.39, 20.39], [-2.1, 10.48, 22.19], [-4.19, 10.48, 24.0], [-2.1, 8.39, 24.0], [-4.19, 8.39, 24.39], [-2.1, 10.48, 26.14], [-4.19, 4.19, 26.47], [-2.1, 10.48, 28.68], [-4.19, 8.39, 29.02], [-2.1, 10.48, 30.76], [-2.1, 8.39, 31.16], [-4.19, 10.48, 31.16], [-4.19, 8.39, 32.88], [-2.11, 8.41, 34.87], [-4.1, 10.47, 34.82], [-2.06, 10.51, 35.34], [-4.0, 3.88, 37.16], [-1.49, 10.0, 37.53], [-6.29, 6.29, 7.14], [-4.19, 12.58, 7.46], [-6.29, 6.29, 9.2], [-6.29, 4.19, 9.6], [-0.0, 2.1, 9.6], [4.19, 8.38, 11.41], [-6.29, 4.19, 13.22], [-0.0, 2.1, 13.22], [-6.29, 6.29, 13.62], [0.0, 0.0, 15.36], [-6.29, 6.29, 15.7], [-8.39, 4.19, 17.91], [-6.29, 6.29, 18.25], [-4.19, 8.39, 19.99], [-0.0, 2.1, 20.39], [-6.29, 4.19, 20.39], [-6.29, 6.29, 22.19], [-0.0, 2.1, 24.0], [-6.29, 4.19, 24.0], [-8.39, 4.19, 24.39], [-6.29, 6.29, 26.14], [-4.19, 8.39, 26.47], [-6.29, 6.29, 28.68], [0.0, 0.0, 29.02], [-6.29, 6.29, 30.76], [-6.29, 4.19, 31.16], [-0.0, 2.1, 31.16], [4.19, 8.39, 32.9], [-6.31, 4.2, 35.72], [0.04, 2.08, 34.73], [-6.35, 6.27, 35.37], [-4.19, 8.39, 36.75], [-6.92, 6.8, 37.55], [2.09, 6.29, 7.14], [0.0, 4.19, 7.46], [2.1, 6.29, 9.2], [2.1, 4.19, 9.6], [-0.0, 6.29, 9.6], [-0.0, 4.19, 11.41], [2.1, 4.19, 13.22], [-0.0, 6.29, 13.22], [2.1, 6.29, 13.62], [-0.0, 4.19, 15.36], [2.1, 6.29, 15.7], [0.0, 4.19, 17.91], [2.1, 6.29, 18.25], [4.19, 8.39, 19.99], [-0.0, 6.29, 20.39], [2.1, 4.19, 20.39], [2.1, 6.29, 22.19], [-0.0, 6.29, 24.0], [2.1, 4.19, 24.0], [0.0, 4.19, 24.39], [2.1, 6.29, 26.14], [4.19, 8.39, 26.47], [2.1, 6.29, 28.68], [-0.0, 4.19, 29.02], [2.1, 6.29, 30.76], [2.1, 4.19, 31.16], [-0.0, 6.29, 31.16], [0.03, 4.18, 32.87], [-6.27, 8.36, 34.86], [0.0, 6.29, 34.74], [2.17, 6.27, 34.96], [-0.19, 0.34, 37.27], [2.19, 6.21, 37.1], [-2.1, 2.1, 7.14], [0.0, 8.38, 7.46], [-2.1, 2.1, 9.2], [2.1, 8.39, 9.6], [-0.0, 10.48, 9.6], [-0.0, 8.38, 11.41], [2.1, 8.39, 13.22], [0.0, 10.48, 13.22], [-2.1, 2.1, 13.62], [-0.0, 8.39, 15.36], [-2.1, 2.1, 15.7], [0.0, 8.39, 17.91], [-2.1, 2.1, 18.25], [-0.0, 4.19, 19.99], [0.0, 10.48, 20.39], [2.1, 8.39, 20.39], [-2.1, 2.1, 22.19], [0.0, 10.48, 24.0], [2.1, 8.39, 24.0], [0.0, 8.39, 24.39], [-2.1, 2.1, 26.14], [-0.0, 4.19, 26.47], [-2.1, 2.1, 28.68], [-0.0, 8.39, 29.02], [-2.1, 2.1, 30.76], [2.1, 8.39, 31.16], [0.0, 10.48, 31.16], [-0.03, 8.4, 32.86], [2.1, 8.36, 34.68], [-4.24, 2.12, 34.74], [-2.09, 2.09, 34.97], [-0.21, 4.33, 36.64], [-2.08, 2.11, 37.04], [-0.46, 0.3, 50.36], [-6.52, 3.36, 50.46], [-4.83, 7.74, 50.07], [-3.58, 9.79, 49.6], [-5.69, 5.52, 49.54], [0.45, 2.05, 48.87], [-3.39, 4.84, 48.81], [-4.64, 2.42, 48.54], [-7.38, 3.78, 48.02], [-1.68, 0.93, 47.58], [-0.47, 3.49, 47.25], [-5.07, 4.74, 47.13], [-6.98, 6.14, 46.52], [-4.84, 10.35, 46.47], [-5.56, 8.09, 45.93], [-0.05, 0.1, 45.75], [-5.95, 3.06, 45.38], [-1.03, 2.39, 44.99], [-4.49, 5.96, 44.6], [1.39, 3.0, 44.22], [-4.1, 11.0, 44.05], [-5.48, 9.07, 43.52], [-7.6, 4.93, 43.41], [-5.32, 4.22, 42.85], [-1.56, 1.35, 42.68], [-0.25, 3.8, 42.38], [-5.9, 6.62, 41.94], [-3.13, 5.24, 41.59], [-4.42, 2.79, 41.07], [0.15, 1.5, 41.0], [-6.33, 4.25, 40.49], [-4.26, 8.4, 40.4], [-3.64, 10.74, 39.84], [-4.74, 6.04, 39.63], [1.34, 3.12, 39.34], [-2.32, 6.49, 38.94], [-2.56, 6.59, 50.36], [-0.23, 5.46, 50.46], [-2.73, 1.45, 50.07], [-1.48, 3.5, 49.6], [0.6, 7.61, 49.54], [-1.65, 8.34, 48.87], [2.9, 6.94, 48.81], [1.65, 4.52, 48.54], [-1.09, 5.88, 48.02], [-3.78, 7.22, 47.58], [-2.56, 9.78, 47.25], [1.22, 6.84, 47.13], [-0.69, 8.23, 46.52], [-2.75, 4.06, 46.47], [-3.46, 1.8, 45.93], [-2.15, 6.39, 45.75], [0.34, 5.15, 45.38], [-3.12, 8.68, 44.99], [1.8, 8.06, 44.6], [-0.71, 9.31, 44.22], [-1.99, 4.71, 44.06], [-3.39, 2.79, 43.49], [-1.29, 7.03, 43.47], [0.97, 6.31, 42.89], [-3.64, 7.6, 42.74], [-2.38, 10.12, 42.36], [0.35, 8.77, 41.96], [3.05, 7.38, 41.58], [1.88, 4.87, 41.18], [-1.93, 7.78, 41.11], [-0.03, 6.34, 40.51], [-2.18, 2.11, 40.28], [-1.26, 4.33, 39.88], [1.32, 8.23, 39.66], [-1.42, 9.6, 39.35], [2.3, 6.06, 38.93]], "relaxed_positions_A": [[-2.1, 6.29, 7.14], [-4.19, 4.19, 7.46], [-2.1, 6.29, 9.2], [-2.1, 4.19, 9.6], [-4.19, 6.29, 9.6], [-4.19, 4.19, 11.41], [-2.1, 4.19, 13.22], [-4.19, 6.29, 13.22], [-2.1, 6.29, 13.62], [-4.19, 4.19, 15.36], [-2.1, 6.29, 15.7], [-4.19, 4.19, 17.91], [-2.1, 6.29, 18.25], [0.0, 8.39, 19.99], [-4.19, 6.29, 20.39], [-2.1, 4.19, 20.39], [-2.1, 6.29, 22.19], [-4.19, 6.29, 24.0], [-2.1, 4.19, 24.0], [-4.19, 4.19, 24.39], [-2.1, 6.29, 26.14], [0.0, 8.39, 26.47], [-2.1, 6.29, 28.68], [-4.19, 4.19, 29.02], [-2.1, 6.29, 30.76], [-2.1, 4.19, 31.16], [-4.19, 6.29, 31.16], [-4.18, 4.2, 32.9], [-2.12, 4.22, 34.66], [-4.3, 6.24, 34.95], [-2.16, 6.32, 34.9], [0.18, 8.28, 36.56], [-2.1, 6.34, 37.12], [-2.1, 10.49, 7.14], [-4.19, 8.38, 7.46], [-2.1, 10.48, 9.2], [-2.1, 8.39, 9.6], [-4.19, 10.48, 9.6], [-4.19, 8.38, 11.41], [-2.1, 8.39, 13.22], [-4.19, 10.48, 13.22], [-2.1, 10.48, 13.62], [-4.19, 8.39, 15.36], [-2.1, 10.48, 15.7], [-4.19, 8.39, 17.91], [-2.1, 10.48, 18.25], [-4.19, 4.19, 19.99], [-4.19, 10.48, 20.39], [-2.1, 8.39, 20.39], [-2.1, 10.48, 22.19], [-4.19, 10.48, 24.0], [-2.1, 8.39, 24.0], [-4.19, 8.39, 24.39], [-2.1, 10.48, 26.14], [-4.19, 4.19, 26.47], [-2.1, 10.48, 28.68], [-4.19, 8.39, 29.02], [-2.1, 10.48, 30.76], [-2.1, 8.39, 31.16], [-4.19, 10.48, 31.16], [-4.2, 8.38, 32.91], [-2.12, 8.43, 34.88], [-4.1, 10.49, 34.83], [-2.07, 10.53, 35.34], [-3.99, 3.93, 37.05], [-1.48, 9.99, 37.57], [-6.29, 6.29, 7.14], [-4.19, 12.58, 7.46], [-6.29, 6.29, 9.2], [-6.29, 4.19, 9.6], [-0.0, 2.1, 9.6], [4.19, 8.38, 11.41], [-6.29, 4.19, 13.22], [0.0, 2.1, 13.22], [-6.29, 6.29, 13.62], [0.0, 0.0, 15.36], [-6.29, 6.29, 15.7], [-8.39, 4.19, 17.91], [-6.29, 6.29, 18.25], [-4.19, 8.39, 19.99], [0.0, 2.1, 20.39], [-6.29, 4.19, 20.39], [-6.29, 6.29, 22.19], [0.0, 2.1, 24.0], [-6.29, 4.19, 24.0], [-8.39, 4.19, 24.39], [-6.29, 6.29, 26.14], [-4.19, 8.39, 26.47], [-6.29, 6.29, 28.68], [0.0, 0.0, 29.02], [-6.29, 6.29, 30.76], [-6.29, 4.19, 31.16], [0.0, 2.1, 31.16], [4.18, 8.38, 32.91], [-6.33, 4.19, 35.79], [0.05, 2.06, 34.7], [-6.36, 6.26, 35.36], [-4.19, 8.38, 36.72], [-6.96, 6.81, 37.58], [2.09, 6.29, 7.14], [0.0, 4.19, 7.46], [2.1, 6.29, 9.2], [2.1, 4.19, 9.6], [-0.0, 6.29, 9.6], [-0.0, 4.19, 11.41], [2.1, 4.19, 13.22], [0.0, 6.29, 13.22], [2.1, 6.29, 13.62], [0.0, 4.19, 15.36], [2.1, 6.29, 15.7], [0.0, 4.19, 17.91], [2.1, 6.29, 18.25], [4.19, 8.39, 19.99], [0.0, 6.29, 20.39], [2.1, 4.19, 20.39], [2.1, 6.29, 22.19], [0.0, 6.29, 24.0], [2.1, 4.19, 24.0], [0.0, 4.19, 24.39], [2.1, 6.29, 26.14], [4.19, 8.39, 26.47], [2.1, 6.29, 28.68], [0.0, 4.19, 29.02], [2.1, 6.29, 30.76], [2.1, 4.19, 31.16], [0.0, 6.29, 31.16], [0.03, 4.19, 32.88], [-6.26, 8.34, 34.87], [0.01, 6.29, 34.74], [2.17, 6.25, 34.92], [-0.24, 0.32, 37.16], [2.19, 6.21, 37.12], [-2.1, 2.1, 7.14], [0.0, 8.38, 7.46], [-2.1, 2.1, 9.2], [2.1, 8.39, 9.6], [-0.0, 10.48, 9.6], [-0.0, 8.38, 11.41], [2.1, 8.39, 13.22], [0.0, 10.48, 13.22], [-2.1, 2.1, 13.62], [0.0, 8.39, 15.36], [-2.1, 2.1, 15.7], [0.0, 8.39, 17.91], [-2.1, 2.1, 18.25], [0.0, 4.19, 19.99], [0.0, 10.48, 20.39], [2.1, 8.39, 20.39], [-2.1, 2.1, 22.19], [0.0, 10.48, 24.0], [2.1, 8.39, 24.0], [0.0, 8.39, 24.39], [-2.1, 2.1, 26.14], [0.0, 4.19, 26.47], [-2.1, 2.1, 28.68], [0.0, 8.39, 29.02], [-2.1, 2.1, 30.76], [2.1, 8.39, 31.16], [0.0, 10.48, 31.16], [-0.03, 8.39, 32.87], [2.11, 8.36, 34.68], [-4.26, 2.15, 34.71], [-2.1, 2.1, 34.89], [-0.22, 4.32, 36.59], [-2.09, 2.14, 36.97], [-0.44, 0.29, 50.41], [-6.5, 3.35, 50.51], [-4.81, 7.73, 50.12], [-3.56, 9.77, 49.65], [-5.67, 5.5, 49.59], [0.46, 2.04, 48.93], [-3.38, 4.83, 48.86], [-4.62, 2.41, 48.59], [-7.36, 3.77, 48.07], [-1.66, 0.92, 47.63], [-0.45, 3.48, 47.3], [-5.05, 4.73, 47.18], [-6.96, 6.12, 46.57], [-4.83, 10.34, 46.52], [-5.54, 8.08, 45.98], [-0.04, 0.09, 45.8], [-5.93, 3.04, 45.43], [-1.01, 2.38, 45.04], [-4.47, 5.95, 44.65], [1.42, 2.99, 44.26], [-4.08, 10.99, 44.1], [-5.47, 9.05, 43.56], [-7.58, 4.92, 43.45], [-5.3, 4.21, 42.9], [-1.53, 1.34, 42.74], [-0.23, 3.81, 42.44], [-5.9, 6.63, 41.99], [-3.12, 5.24, 41.59], [-4.43, 2.8, 41.15], [0.14, 1.52, 41.06], [-6.34, 4.24, 40.52], [-4.27, 8.39, 40.45], [-3.63, 10.72, 39.88], [-4.74, 6.05, 39.65], [1.35, 3.11, 39.36], [-2.32, 6.46, 38.95], [-2.54, 6.58, 50.41], [-0.21, 5.45, 50.51], [-2.72, 1.44, 50.12], [-1.47, 3.48, 49.65], [0.62, 7.6, 49.59], [-1.63, 8.33, 48.93], [2.91, 6.92, 48.86], [1.67, 4.51, 48.59], [-1.07, 5.87, 48.07], [-3.76, 7.21, 47.63], [-2.55, 9.77, 47.3], [1.24, 6.82, 47.18], [-0.67, 8.22, 46.57], [-2.73, 4.05, 46.52], [-3.45, 1.79, 45.98], [-2.13, 6.38, 45.8], [0.36, 5.14, 45.43], [-3.11, 8.67, 45.04], [1.82, 8.05, 44.65], [-0.7, 9.3, 44.27], [-1.98, 4.7, 44.1], [-3.38, 2.78, 43.53], [-1.27, 7.03, 43.51], [0.99, 6.3, 42.94], [-3.62, 7.59, 42.78], [-2.36, 10.11, 42.41], [0.37, 8.77, 42.01], [3.06, 7.4, 41.57], [1.88, 4.89, 41.22], [-1.92, 7.79, 41.14], [-0.03, 6.34, 40.57], [-2.19, 2.12, 40.33], [-1.2, 4.33, 39.93], [1.23, 8.24, 39.66], [-1.39, 9.61, 39.36], [2.31, 6.1, 38.94]], "largest_force_eV_per_A": 0.03}, "notes_on_the_results": {"warnings": ["The Fermi level has reached r²SCAN's own conduction band, whose carriers hold it back, so the barriers are less sure. The edges are read just behind the relaxed atoms.", "A negative barrier's size isn't reliable, since the edges were corrected after the charge had settled, and the k-mesh misses the band's extremum. It means that there is little or no barrier, and that the other is about the gap.", "The joined cell has rearranged, moving an atom of Ti in Ti₅Si₄ by 3.1 Å, and another search could end elsewhere."]}, "run_times": ["structure search with the learned potential PET-MAD and D3 (237 atoms): 762 s on 16 vCPUs (AMD EPYC).", "r²SCAN+rVV10 potentials and edges of a bulk crystal in our DFT code (11 atoms): 12 s on 16 vCPUs (AMD EPYC).", "HSE06 band edges of a bulk crystal in our DFT code (11 atoms): 8 s on 16 vCPUs (AMD EPYC).", "r²SCAN+rVV10 relaxation of a slab in our DFT code, 7 runs (72 to 237 atoms): 49 to 1,373 s each on 16 vCPUs (AMD EPYC).", "r²SCAN+rVV10 single point of a slab in our DFT code, 3 runs (237 atoms): 396 to 487 s each on 60 vCPUs (AMD EPYC).", "r²SCAN+rVV10 single point of a slab in our DFT code, 4 runs (72 to 165 atoms): 41 to 475 s each on 16 vCPUs (AMD EPYC)."]}